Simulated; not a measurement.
{"material": "Fm-3m Co₂MnGa(110) on P4mm BaTiO₃(110)", "family": "metals on semiconductors and insulators", "design": {"substrate": "BaTiO3", "film": "Co2MnGa", "fit": 1}, "method": "One abrupt interface between two stoichiometric slabs in vacuum, at 0 K, with the film strained to the substrate. Indices are on the axes of each space group's standard setting. Each crystal was relaxed beforehand in r²SCAN+rVV10 in VASP. The learned potential PET-MAD ranked its faces and endings, and with D3 chose the arrangement, and but for magnetic metals and some other magnets set the film's thinning and inner displacements and each slab's far face, which DFT holds as they are. r²SCAN+rVV10 in our DFT code (PAW, 480 eV, dipole correction) relaxed up to 6 Å on each side of the interface, and the same atoms of each slab alone, for up to three pairs of endings. The values are those of the pair with the highest work of separation less the cost of its two cuts, which is the potential's less what the bare slabs gain in DFT. Band edges are those of the unstrained bulk crystals in HSE06, plus any spin–orbit shift from r²SCAN in VASP, lined up by the atoms' potentials in each slab's middle, and followed to the interface along any field there.", "check_against_measurements": {"summary": "The barriers were compared with published measurements on 249 pairs, whatever face was measured and with a pair's two barriers related by its measured gap, and were 0.45 eV off for electrons and 0.53 for holes (root mean square), with the largest misses on wide gaps. Their differences between two substrates under one metal beat predicting none, though for electrons only narrowly without the gaps of over 5 eV, but those between two metals on one substrate didn't: they were 0.44 eV off against 0.38, though 70% of those measured at 0.2 eV or more had the right sign. The works were compared with those of 62 pairs, mostly from liquid drops on ceramics or glass and then raised by 28% (the median by which the solid metals' calculated surface energies exceed their liquids' measured surface tensions), and were 0.76 J/m² too high on average, most of all on nitrides, SiC and diamond, and their differences were worse than predicting none (1.04 against 0.54 J/m²). The dipole is unchecked. Where two metals' barriers were calculated to differ by 0.65 eV or more, the measured difference was typically a third of that, so a ranking of metals is the calculation's, and may not hold in real contacts. The 25 electron barriers that were calculated at 0.6 eV or less, with 1.5 eV or more for holes, were 0.5 eV too low on average. About a fifth of the library was added after this comparison: most of its magnets, ordered alloys and semimetals, every crystal of over 24 atoms, and those with Pr, Nd or a noble gas. Eleven electron barriers with those metals, seven of them Cr's, were then 0.77 eV off, or 0.43 without Cr on BN, which was 2.2 eV too low. Three more were stopped unfinished.", "properties": {"electron barrier": {"bar": "missed, with an error in a change of substrate of 0.63 eV, against a bar of 0.40 and 1.31 for predicting no change", "least_change_taken_as_resolved": "0.65 eV"}, "hole barrier": {"bar": "missed, with an error in a change of substrate of 0.80 eV, against a bar of 0.40 and 1.71 for predicting no change", "least_change_taken_as_resolved": "0.8 eV"}}, "failed": {"a barrier's change between two metals on one substrate": "an error of 0.44 eV, against a bar of 0.40 and 0.38 for predicting no change", "work of separation": "an error in a change of 1.04 J/m², against a bar of 0.45 and 0.54 for predicting no change"}}, "known_limit": "Against measurements of liquid metals on crystals with a gap, this method's works of separation did worse than predicting no change. They are those of ideal, clean faces, and can be many times the measured ones, above all on diamond, SiC and nitrides.", "warnings": ["r²SCAN often makes a magnetic metal's moments too large, as it may Co₂MnGa's.", "Nothing tests how far the two crystals would react in time, or whether this interface could be grown. Other faces, endings or oxygen contents can give very different values."], "caution": "Some of these results are doubtful; see the notes after them.", "substrate": {"formula": "BaTiO3", "space_group": "P4mm", "lattice_lengths_A": [3.976, 3.976, 4.038], "face": "(110)", "cells_in_the_ending": 1, "outer_planes_before_relaxing": "O, BaTiO at 1.4 Å, O₂ at 2.8 Å (the cut goes through a plane of O₂, and leaves it partly filled, with O)", "on_the_relaxed_bare_face": "each element's outermost atom lies at a depth of 0.0 Å for O, 1.0 Å for Ba and 1.2 Å for Ti", "hse06_gap_eV": 3.28, "r2scan_rvv10_gap_without_spin_orbit_coupling_eV": 2.21, "spin_orbit_coupling_included": true, "bare_ionisation_energy_eV": 6.91, "bare_electron_affinity_eV": 3.62}, "film": {"formula": "Co2MnGa", "space_group": "Fm-3m", "lattice_lengths_A": [5.66, 5.66, 5.66], "face": "(110)", "cells_in_the_ending": 1, "outer_planes_before_relaxing": "Co₂MnGa, Co₂MnGa at 2.0 Å", "on_the_relaxed_bare_face": "each element's outermost atom lies at a depth of 0.0 Å for Co, 0.1 Å for Ga and 0.1 Å for Mn", "note": "The lattice lengths are the unstrained crystal's, and the bare levels the strained film's.", "bare_work_function_eV": 4.78}, "fit": "1 cell of Co₂MnGa(110) on 1 of BaTiO₃(110), with [1-10] along [001], in 22.7 Å² and 59 atoms; the film is strained by +0.9% and −0.7% in the plane and −0.1% along its normal", "values": {"electron_barrier_eV": 0.04, "hole_barrier_eV": 3.25, "work_of_separation_J_per_m2": 1.37, "shortest_distance_across_A": 1.89, "interface_dipole_eV": 1.12}, "standard_errors": {"electron_barrier_eV": 0.2, "hole_barrier_eV": 0.2, "interface_dipole_eV": 0.2}, "definitions": {"electron_barrier_eV": "The substrate's conduction edge less the Fermi level.", "hole_barrier_eV": "The Fermi level less the substrate's valence edge.", "work_of_separation_J_per_m2": "The energy to part the interface into two relaxed slabs, with the film still strained.", "shortest_distance_across_A": "The shortest distance between an atom of the substrate and one of the film.", "interface_dipole_eV": "How far joining raises the film's levels against the substrate's, from where a common vacuum level puts them.", "standard_errors": "Rough allowances for tied endings, a field in a slab, charge in r²SCAN's bands or a semimetal's gap on the k-mesh. They aren't statistical, and leave out the method's own error."}, "search": ["the learned potential PET-MAD, with D3's dispersion, relaxed 32 placings, and has a work of separation of 1.83 J/m² for this one", "BaTiO₃ ends, before relaxing and in one cell of its face, in O, BaTiO at 1.4 Å, O₂ at 2.8 Å (the cut goes through a plane of O₂, and leaves it partly filled, with O)", "Co₂MnGa ends, before relaxing and in one cell of its face, in Co₂MnGa, Co₂MnGa at 2.0 Å", "the potential has no spin, and was given Ni in place of Co and Cr in place of Mn", "in the search, magnetic Co₂MnGa kept its bulk's structure throughout"], "other_endings": [], "bonding": "shortest distance across 1.89 Å (Mn–O, the film's atom first); contacts within 1.17 times their covalent radii and 0.7 Å of both atoms' shortest: Mn–O 4.4 per nm² at 1.89 Å, Co–Ba 4.4 per nm² at 3.12 Å", "magnetism": ["bulk Co₂MnGa is ferromagnetic, with 0.8 µB on Co and 3.0 µB on Mn and 4.4 µB for each formula unit, which came lowest from 10 collinear starts in VASP's r²SCAN before it was relaxed, by 36 meV for each magnetic atom; longer and non-collinear orders weren't tried, and the real crystal's may differ", "in our DFT code's spheres, which differ from VASP's, its magnetic atoms nearest the interface have 1.4 to 1.7 µB on Co and 2.8 µB on Mn, against 1.6 µB on Co and 3.4 µB on Mn at the bare face; inside the slab they have 0.8 µB on Co and 2.9 µB on Mn", "with spins started as in the bulk, the joined cell has 30.9 µB, and its parts 31.1"], "moments_of_the_structures_atoms_bohr_magnetons": [0.0, 0.0, 0.0, 0.0, 0.0, -0.0, 0.0, 0.0, -0.0, -0.0, -0.0, 0.0, 0.01, -0.0, -0.0, -0.0, 0.0, 0.02, -0.0, -0.0, -0.0, 0.0, 0.04, -0.0, -0.0, -0.0, 0.0, 0.03, -0.0, -0.0, -0.0, 0.0, 0.04, -0.0, 0.03, 1.52, 1.51, 3.46, -0.1, 1.06, 1.05, 2.99, -0.08, 0.85, 0.83, 2.94, -0.07, 0.84, 0.9, 2.92, -0.07, 1.13, 0.92, 3.0, -0.07, 1.38, 1.74, 2.82, -0.07], "structure": {"cell_A": [[4.038, 0.0, 0.0], [0.0, 5.623, 0.0], [0.0, 0.0, 44.8]], "symbols": "O Ba Ti O O O Ba Ti O O O Ba Ti O O O Ba Ti O O O Ba Ti O O O Ba Ti O O O Ba Ti O O Co Co Mn Ga Co Co Mn Ga Co Co Mn Ga Co Co Mn Ga Co Co Mn Ga Co Co Mn Ga", "substrate_atoms": 35, "positions_from_the_learned_potential_A": [[1.97, 1.4, 6.83], [4.04, 5.62, 7.85], [2.06, 2.59, 8.09], [3.96, 2.93, 8.01], [1.96, 4.35, 9.33], [1.98, 1.46, 9.5], [0.02, 2.79, 10.85], [2.1, 5.54, 10.8], [3.95, 5.61, 10.8], [1.97, 1.41, 12.23], [1.97, 4.22, 12.23], [0.01, 0.0, 13.64], [2.09, 2.81, 13.64], [3.95, 2.81, 13.64], [1.97, 4.22, 15.04], [1.97, 1.41, 15.04], [0.01, 2.81, 16.45], [2.09, 0.0, 16.45], [3.95, 0.0, 16.45], [1.97, 1.41, 17.85], [1.97, 4.22, 17.85], [0.01, 0.0, 19.26], [2.09, 2.81, 19.26], [3.95, 2.81, 19.26], [1.98, 4.23, 20.73], [1.97, 1.42, 20.69], [0.02, 2.83, 22.05], [2.09, 5.61, 22.06], [3.94, 0.03, 22.12], [1.98, 1.49, 23.46], [1.95, 4.35, 23.6], [4.03, 0.05, 25.01], [2.09, 2.76, 24.77], [3.94, 2.93, 24.87], [1.94, 1.52, 26.17], [1.93, 2.91, 37.97], [1.93, 0.1, 37.97], [3.95, 4.32, 37.97], [3.95, 1.5, 37.97], [3.95, 0.1, 35.97], [3.95, 2.91, 35.97], [1.93, 1.5, 35.97], [1.93, 4.32, 35.97], [1.93, 2.91, 33.98], [1.93, 0.1, 33.98], [3.95, 4.32, 33.98], [3.95, 1.5, 33.98], [3.95, 0.1, 31.98], [3.95, 2.91, 31.98], [1.93, 1.5, 31.98], [1.93, 4.32, 31.98], [1.93, 2.91, 29.98], [1.93, 0.1, 29.98], [3.95, 4.32, 29.98], [3.95, 1.5, 29.98], [3.95, 0.1, 27.98], [3.95, 2.91, 27.98], [1.93, 1.5, 27.98], [1.93, 4.32, 27.98]], "relaxed_positions_A": [[1.97, 1.4, 6.83], [4.04, 5.62, 7.85], [2.06, 2.59, 8.09], [3.96, 2.93, 8.01], [1.96, 4.35, 9.33], [1.98, 1.46, 9.5], [0.02, 2.79, 10.85], [2.1, 5.54, 10.8], [3.95, 5.61, 10.8], [1.97, 1.41, 12.23], [1.97, 4.22, 12.23], [0.01, 0.0, 13.64], [2.09, 2.81, 13.64], [3.95, 2.81, 13.64], [1.97, 4.22, 15.04], [1.97, 1.41, 15.04], [0.01, 2.81, 16.45], [2.09, 0.0, 16.45], [3.95, 0.0, 16.45], [1.97, 1.41, 17.85], [1.97, 4.22, 17.85], [0.01, 0.0, 19.26], [2.09, 2.81, 19.26], [3.95, 2.81, 19.26], [1.98, 4.23, 20.72], [1.97, 1.42, 20.68], [0.01, 2.84, 22.05], [2.09, 5.61, 22.06], [3.94, 0.03, 22.11], [1.97, 1.5, 23.45], [1.94, 4.38, 23.61], [4.02, 0.07, 25.02], [2.08, 2.76, 24.75], [3.94, 2.93, 24.82], [1.94, 1.61, 26.19], [1.92, 2.56, 38.06], [1.92, -0.25, 38.06], [3.94, 3.97, 38.06], [3.94, 1.15, 38.06], [3.94, -0.25, 36.06], [3.94, 2.56, 36.06], [1.92, 1.15, 36.06], [1.92, 3.97, 36.06], [1.92, 2.56, 34.07], [1.92, -0.25, 34.07], [3.94, 3.97, 34.07], [3.94, 1.15, 34.07], [3.94, -0.25, 32.06], [3.94, 2.55, 32.06], [1.92, 1.16, 32.06], [1.92, 3.96, 32.06], [1.92, 2.55, 30.02], [1.92, -0.22, 30.07], [3.94, 3.95, 30.08], [3.94, 1.17, 30.04], [3.94, -0.34, 28.11], [3.94, 2.59, 27.88], [1.92, 1.08, 28.01], [1.92, 4.01, 28.09]], "largest_force_eV_per_A": 0.07}, "notes_on_the_results": {"warnings": ["BaTiO₃'s bare levels, and so the dipole, are those of its partly filled plane, and may be far from a real surface's. So may the line-up, where the crystals hardly bond.", "The Fermi level has reached r²SCAN's own conduction band, whose carriers hold it back, so the barriers are less sure. The edges are read just behind the relaxed atoms."]}, "run_times": ["structure search with the learned potential PET-MAD and D3 (59 atoms): 172 s on 16 vCPUs (AMD EPYC).", "r²SCAN+rVV10 potentials and edges of a bulk crystal in our DFT code (5 atoms): 7 s on 16 vCPUs (Intel Xeon).", "HSE06 band edges of a bulk crystal in our DFT code (5 atoms): 14 s on 16 vCPUs (Intel Xeon).", "r²SCAN+rVV10 relaxation of a slab in our DFT code, 3 runs (24 to 59 atoms): 45 to 1,326 s each on 16 vCPUs (AMD EPYC).", "r²SCAN+rVV10 single point of a slab in our DFT code, 3 runs (24 to 59 atoms): 47 to 433 s each on 16 vCPUs (AMD EPYC, Intel Xeon)."]}